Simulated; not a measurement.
{"formula": "YCrS3", "space_group": "Pnma", "property": "Bader charges", "method": {"name": "r²SCAN, with Bader's analysis of the density", "program": "our DFT code", "known_error": "In our tests on over 100 crystals, our DFT code's and VASP's mean charges of an element differed by 0.01 e in the median, and by about 0.3 e at most, in perchlorates, where our DFT code's match a calculation with all the electrons."}, "notes": ["Sites are numbered by element in the order of the structure's list, and are given only where an element's atoms differ by 0.05 e or more.", "A Bader charge is not an oxidation state: in a salt it's usually smaller, and in an alloy it also counts how the atoms share the space.", "Our own script averages the atoms' charges, and gives any maximum of the density on a bond between two like atoms of a non-metal or metalloid to those atoms.", "The remaining notes are on the crystal's structure and ground state.", "r²SCAN can choose the wrong magnetic order, or give one to a crystal that really has none."], "caution": "The crystal's structure or ground state is in some doubt; see the notes after the results.", "values": {"mean_charges_e": {"Y": 2.04, "Cr": 1.39, "S": -1.14}, "charges_of_unlike_sites_e": {"S1": -1.22, "S2": -1.14, "S3": -1.06}, "mean_basin_volumes_Å3": {"Y": 14.2, "Cr": 9.5, "S": 22.4}}, "structure": {"cell": {"a": 7.621, "b": 3.707, "c": 12.871}, "sites": [["Y", "4c", 0.0897, 0.25, 0.1717], ["Cr", "4c", 0.3443, 0.25, 0.9502], ["S", "4c", 0.1929, 0.25, 0.7891], ["S", "4c", 0.3416, 0.25, 0.5079], ["S", "4c", 0.4852, 0.25, 0.1132]], "relaxed_in": "r²SCAN", "starting_structure": "a guess, made by putting other elements into another crystal's structure, and relaxing or resizing it with learned potentials"}, "ground_state": {"method": "r²SCAN", "program": "our DFT code", "energy_above_hull_meV_per_atom": 32, "magnetic_order": "antiferromagnetic"}, "notes_on_the_results": {"notes": ["The remaining notes are on the crystal's structure and ground state.", "Without a U, the gap in r²SCAN of a compound with moments on an open d shell can be several times too narrow."]}, "run_times": {"this_property": ["Our DFT code, r²SCAN single point with Bader charges (20 atoms, 112 k-points, spin-polarised): 40 s on 16 vCPUs (AMD EPYC)."]}}